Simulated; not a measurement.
{"reaction": "HfI4 + AlH(CH3)2 → HfHI3 + Al(CH3)2I", "what": "Exchange of ligands in the gas: I on Hf changes places with H on the Al of AlH(CH3)2.", "about": "One reaction of two uncharged molecules in the gas. The first is a precursor for atomic layer or chemical vapour deposition, a fragment of one or the product of its earlier exchanges, and the other a co-reactant, etchant, by-product or radical that it may meet. Such reactions run where doses overlap, and are only analogues of those on a surface. The reaction was listed by rule, so the same pair may react faster in another way, and its molecules may never have been made. Each is taken as a monomer, though some, such as BH3 and many of Al's, dimerise. Formulas show which atoms are joined, and no multiple bonds.", "method": {"program": "PySCF 2.15.1, in Gaussian basis sets with density fitting. Elements beyond Kr have scalar-relativistic core potentials, and lighter ones no relativity.", "search": "The learned potential OrbMol-v2 searched each molecule's shapes, conformers and spins. It sought the path from random guesses with the bonds half made, and by drawing the free molecules together, and followed each saddle down on both sides. Isomers of one complex are taken to interconvert freely.", "structures": "The lowest few forms of each molecule and the lowest path's saddles were relaxed in ωB97X-D3(BJ), in def2-TZVP with def2-SVP on C and H. So were that path's intermediates, and the reactants' complex and the deepest one where the potential binds them by over 34 kJ/mol, in one whole spin. That functional also gave the harmonic vibrations (by finite differences), the dipoles, the Mayer bond orders and the Hirshfeld charges, whose free atoms are spherical, spin-restricted Hartree–Fock ones.", "energies": "Single points on those structures in def2-TZVPD, with no counterpoise correction. ωB97M-V is the main method, and each molecule has the spin that is lowest in it. Open shells are unrestricted, and so is a singlet saddle, pair's complex or molecule with a partly filled d shell, where ωB97X-D3(BJ) finds that lower. Those states were tested for stability only in that functional, from which the others start. The d⁰ molecules of Cr, Ru and Os were tested too, unless a doubt says otherwise, but are taken as open shells only where all four functionals prefer that by 8 kJ/mol or more, since exact exchange favours it. Other singlet molecules are restricted and untested. r²SCAN has no exact exchange, and usually puts barriers too low. Spin–orbit coupling is left out, but for the levels of free O, OH and halogen atoms, which are from separate first-order PBE0 runs in our DFT code.", "CCSD(T)": "On restricted Hartree–Fock orbitals with a frozen core, in def2-TZVPP, plus MP2's change on going to def2-QZVPP. It isn't extrapolated to a complete basis. Transition metals' outer s and p shells, and the d shells of Ga to Br and In to I, are correlated in these valence bases with no counterpoise correction, which overbinds their saddles and complexes (by up to 26 kJ/mol, or 39%, in a few tests in MP2).", "thermal_terms": "Ideal gases at 1 bar, of rigid rotors with unscaled harmonic vibrations, each in one conformer. The entropy of modes under about 100 cm⁻¹ is damped by Grimme's formula. All the methods share these terms.", "rates": "Transition-state theory from the free reactants over each saddle, with Eckart's tunnelling. That is in series with their meeting, as hard spheres 5 Å across, and with the products' parting, by detailed balance with such a meeting (or for a single product, with its falling apart at kT/h). They're forward rates, in the limit of high pressure, with any complex in a steady state. An error of 10 kJ/mol changes one eightfold at 300 °C. The shared entropies' error can be tenfold too, and isn't in the spread."}, "known_errors": ["Against measurements on small molecules, ωB97M-V missed three of our five marks. Its reaction enthalpies are off by 7 kJ/mol on average (8%) in 27 cases with no transition metal, which passed, and by 20 (24%) in 14 with one, which missed. Its 16 rates of abstraction are off threefold on average, which passed. Its 12 other rates are off twentyfold, and their changes between like cases by 106%, which missed. The worst are its only two of transition metals: Ti(NMe2)4 with NH3 is ten million times too slow, for no known reason, and Fe(CO)4 with H2, which changes spin, 20,000 times too fast. Its 20 activation energies are off by 7 kJ/mol (42%), which missed. In that order CCSD(T), which lacks that Ti case, is off by 6%, 16%, elevenfold, eightfold and 21%. Four more cases have no calculated rate. Nearly all the rates are of silanes and germanes, and none is of Mo, W, Ru, Rh or Ir, nor of an exchange between centres, a silylation, an addition to an oxo or a transfer of O.", "In 47 random cases with a rate, most of them small, a separate search from other random starts gave one over ten times higher in 1 (2%), by 300,000 times, and over ten times lower in 2.", "DFT refines only the potential's lowest saddle for a stage, unless that fails. "], "molecules": {"HfI4": {"spin": "singlet", "reacting_bonds": ["Hf–I 2.64 Å, order 1.26"], "charges_e": ["Hf +0.39"], "dipole_D": 0.0, "symmetry_number": 12}, "AlH(CH3)2": {"spin": "singlet", "reacting_bonds": ["Al–H 1.59 Å, order 0.94"], "charges_e": ["Al +0.55"], "dipole_D": 0.75, "symmetry_number": 2}, "HfHI3": {"spin": "singlet", "reacting_bonds": ["Hf–H 1.82 Å, order 0.99"], "charges_e": ["Hf +0.46"], "dipole_D": 0.49, "symmetry_number": 3}, "Al(CH3)2I": {"spin": "singlet", "reacting_bonds": ["Al–I 2.47 Å, order 1.13"], "charges_e": ["Al +0.53"], "dipole_D": 2.25, "symmetry_number": 2}}, "reaction_enthalpy_at_298_K_kJ_mol": {"ωB97M-V": 24.2, "PW6B95-D3(BJ)": 34.2, "PBE0-D3(BJ)": 30.4, "r²SCAN-D4": 29.9, "CCSD(T)": 33.7, "range": "10.0 kJ/mol, 33% of their mean size", "signs": "agree"}, "of_which_zero_point_kJ_mol": 1.5, "reaction_entropy_at_298_K_J_mol_K": 22.6, "ωB97M-V_reaction_free_energy_at_1_bar_kJ_mol": {"100 °C": 15.3, "200 °C": 12.2, "300 °C": 9.0, "400 °C": 5.8}, "paths": [{"whole_spin": "singlet", "tries": 64, "path": "The lowest found. A lower one may exist.", "stages": [{"no_barrier": "On the potential the free reactants can fall together into an intermediate with both the old and the new bonds with no barrier. ωB97X-D3(BJ) single points at 22 places on that approach, from +6 to -128 kJ/mol over those molecules in their lowest spins, show none over 4 kJ/mol, though one between two of them wouldn't show, and that functional and basis tend to bind more than ωB97M-V does."}, {"no_barrier": "On the potential the free products can fall together into an intermediate with both the old and the new bonds with no barrier. ωB97X-D3(BJ) single points at 24 places on that approach, from +4 to -174 kJ/mol over those molecules in their lowest spins, show none over 4 kJ/mol, though one between two of them wouldn't show, and that functional and basis tend to bind more than ωB97M-V does."}], "lowest_complexes_found": [{"what": "an intermediate with both the old and the new bonds", "enthalpy_over_the_free_reactants_at_298_K_kJ_mol": {"ωB97M-V": -96.5, "PW6B95-D3(BJ)": -103.8, "PBE0-D3(BJ)": -105.1, "r²SCAN-D4": -94.5, "range": "10.6 kJ/mol, 11% of their mean size", "signs": "agree"}, "entropy_at_298_K_J_mol_K": -161.3, "parting": ["Hf–I 2.78 Å, order 0.83", "Al–H 1.67 Å, order 0.45"], "forming": ["Hf–H 1.98 Å, order 0.45", "Al–I 2.67 Å, order 0.50"], "other_bonds_between_the_two": ["Hf–Al 3.22 Å, order 0.18"], "charge_on_the_first_reactants_atoms_e": 0.07}]}], "rates": {"no_saddle": "The methods enter only by the reaction's free energy, so their agreement says nothing of the rate's error.", "°C": [100, 200, 300, 400], "log10_rate_constant_cm3_per_molecule_and_s": {"ωB97M-V": [-11.9, -11.0, -10.5, -10.1], "PW6B95-D3(BJ)": [-13.3, -12.1, -11.4, -10.8], "PBE0-D3(BJ)": [-12.7, -11.7, -11.0, -10.6], "r²SCAN-D4": [-12.7, -11.7, -11.0, -10.5], "CCSD(T)": [-13.2, -12.1, -11.3, -10.8], "range": [1.4, 1.1, 0.9, 0.7]}, "ωB97M-V_log10_chance_per_collision": [-2.3, -1.6, -1.1, -0.7], "ωB97M-V_limited_at_300_°C_by": "the products' parting, so this is only a ceiling, and the need to line up can make the real rate far lower"}, "run_times": ["search over shapes, conformers and spins, with the learned potential OrbMol-v2, 4 runs (5 to 10 atoms): 11 to 20 s each on 4 vCPUs (AMD EPYC, Intel Xeon).", "ωB97X-D3(BJ) relaxations and vibrations, and single points in four functionals, in PySCF, 2 runs (5 atoms): 145 to 308 s each on 8 vCPUs (AMD EPYC).", "ωB97X-D3(BJ) relaxations and vibrations, and single points in four functionals, in PySCF, 2 runs (10 atoms): 106 to 277 s each on 4 vCPUs (AMD EPYC).", "search for a reaction's path, with the learned potential OrbMol-v2 (15 atoms): 195 s on 16 vCPUs (Intel Xeon).", "ωB97X-D3(BJ) single points along a path, in PySCF, 2 runs (15 atoms): 575 to 586 s each on 16 vCPUs (AMD EPYC).", "ωB97X-D3(BJ) relaxation of a complex, its vibrations, and single points in four functionals, in PySCF (15 atoms): 2,108 s on 16 vCPUs (AMD EPYC).", "CCSD(T) in a triple-zeta basis, and MP2 in that and a quadruple-zeta one, in PySCF, 2 runs (5 atoms): 740 to 1,367 s each on 16 vCPUs (AMD EPYC).", "CCSD(T) in a triple-zeta basis, and MP2 in that and a quadruple-zeta one, in PySCF (10 atoms): 158 s on 4 vCPUs (AMD EPYC).", "CCSD(T) in a triple-zeta basis, and MP2 in that and a quadruple-zeta one, in PySCF (10 atoms): 258 s on 8 vCPUs (AMD EPYC)."]}